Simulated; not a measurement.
{"material": "R-3m RbTbSe₂(10-11) on Fd-3m Si(100)", "family": "junctions of semiconductors and insulators", "design": {"substrate": "Si", "film": "RbTbSe2", "fit": 1}, "method": "One abrupt interface between two stoichiometric slabs in vacuum, at 0 K, with the film strained to the substrate. Each crystal was relaxed beforehand in r²SCAN+rVV10 in VASP. The learned potential PET-MAD ranked its faces and endings, and with D3 chose the arrangement, and but for a ferromagnet set the film's thinning and inner displacements and each slab's far face, which DFT holds as they are. r²SCAN+rVV10 in our DFT code (PAW, 480 eV, dipole correction) relaxed up to 6 Å on each side of the interface, and the same atoms of each slab alone, for up to three pairs of endings. The values are those of the pair with the highest work of separation less what its two cuts cost in the potential. Band edges are those of the unstrained bulk crystals in HSE06, plus any spin–orbit shift from r²SCAN in VASP, lined up by the atoms' potentials in each slab's middle, and followed to the interface along any field there.", "check_against_measurements": {"summary": "The valence offsets were compared with published measurements on 103 pairs, whatever face was measured, and the conduction offsets on 40, many of them derived from measured gaps. They were 0.91 and 0.93 eV off (root mean square). Half of the valence offsets were within 0.38 eV, but 19 missed by over 1 eV, and the worst by 3.9 eV. Sorted afterwards, those with a face that is said to be made neutral by a partly filled plane, or with a warning of a field, did no better than predicting no change, and those with a gap of over 6 eV were about 1.2 eV off. The work and the dipole are unchecked. About a fifth of the library was added after this comparison: most of its magnets, ordered alloys and semimetals, every crystal of over 24 atoms, and those with Pr, Nd or a noble gas.", "properties": {"valence offset": {"bar": "missed, with a mean error in a change of 0.92 eV, against a bar of 0.35 and 1.76 for predicting no change", "least_change_taken_as_resolved": "0.95 eV"}, "conduction offset": {"bar": "missed, with a mean error in a change of 0.70 eV, against a bar of 0.35 and 1.42 for predicting no change", "least_change_taken_as_resolved": "0.95 eV"}}}, "warnings": ["RbTbSe₂'s bare levels, and so the dipole, are those of its partly filled plane, and may be far from a real surface's.", "The 4f electrons of Tb are held in the core, as for a trivalent atom.", "Nothing tests whether the two crystals would react, or whether this interface could be grown. Other faces, endings or oxygen contents can give very different values."], "caution": "Some of these results are doubtful; see the notes after them.", "substrate": {"formula": "Si", "space_group": "Fd-3m", "lattice_lengths_A": [5.431, 5.431, 5.431], "face": "(100)", "cells_in_the_ending": 1, "outer_planes_before_relaxing": "Si, Si at 1.4 Å, Si at 2.7 Å", "hse06_gap_eV": 1.12, "spin_orbit_coupling_included": false, "bare_ionisation_energy_eV": 5.27, "bare_electron_affinity_eV": 4.16}, "film": {"formula": "RbTbSe2", "space_group": "R-3m", "lattice_lengths_A": [4.215, 4.215, 23.7], "face": "(10-11)", "cells_in_the_ending": 2, "outer_planes_before_relaxing": "Rb, Se₂ at 0.8 Å, Tb₂ at 1.8 Å, Se₂ at 2.8 Å", "hse06_gap_eV": 2.54, "spin_orbit_coupling_included": true, "bare_ionisation_energy_eV": 4.49, "bare_electron_affinity_eV": 1.95}, "fit": "4 cells of RbTbSe₂(10-11) on 9 of Si(100), with [1-210] along [01-3], in 132.7 Å² and 251 atoms; the film is strained by +3.0% and −4.4% in the plane and +0.7% along its normal", "values": {"valence_offset_eV": -1.09, "conduction_offset_eV": 0.33, "work_of_separation_J_per_m2": 0.9, "shortest_distance_across_A": 2.3, "interface_dipole_eV": -1.87, "alignment": "straddling (type I), with the lower conduction edge in Si and the higher valence edge in Si"}, "standard_errors": {}, "definitions": {"valence_offset_eV": "The film's valence edge less the substrate's.", "conduction_offset_eV": "The film's conduction edge less the substrate's.", "work_of_separation_J_per_m2": "The energy to part the interface into two relaxed slabs, with the film still strained.", "shortest_distance_across_A": "The shortest distance between an atom of the substrate and one of the film.", "interface_dipole_eV": "How far joining raises the film's levels against the substrate's, from where a common vacuum level puts them."}, "search": ["the learned potential PET-MAD, with D3's dispersion, relaxed 32 placings, and has a work of separation of 0.91 J/m² for this one", "Si ends, before relaxing and in one cell of its face, in Si, Si at 1.4 Å, Si at 2.7 Å", "RbTbSe₂(10-11) is made neutral by a partly filled outer plane, and ends, before relaxing and in 2 cells of its face, in Rb, Se₂ at 0.8 Å, Tb₂ at 1.8 Å, Se₂ at 2.8 Å", "the potential has no spin, and was given Y in place of Tb"], "other_endings": [], "bonding": "shortest distance across 2.30 Å (Se–Si, the film's atom first); contacts within 1.17 times their covalent radii and 0.7 Å of both atoms' shortest: Se–Si 3.0 per nm² at 2.30–2.48 Å, Tb–Si 3.0 per nm² at 2.96–3.26 Å, Rb–Si 5.3 per nm² at 3.11–3.55 Å", "structure": {"cell_A": [[3.84, 7.681, 0.0], [-15.361, 3.84, 0.0], [0.0, 0.0, 56.0]], "symbols": "Si Si Si Si Si Si Si Si Si Si Si Si Si Si Si Si Si H H Si Si Si Si Si Si Si Si Si Si Si Si Si Si Si Si Si H H Si Si Si Si Si Si Si Si Si Si Si Si Si Si Si Si Si H H Si Si Si Si Si Si Si Si Si Si Si Si Si Si Si Si Si H H Si Si Si Si Si Si Si Si Si Si Si Si Si Si Si Si Si H H Si Si Si Si Si Si Si Si Si Si Si Si Si Si Si Si Si H H Si Si Si Si Si Si Si Si Si Si Si Si Si Si Si Si Si H H Si Si Si Si Si Si Si Si Si Si Si Si Si Si Si Si Si H H Si Si Si Si Si Si Si Si Si Si Si Si Si Si Si Si Si H H Rb Se Se Tb Tb Se Se Rb Rb Se Se Tb Tb Se Se Rb Rb Se Se Tb Tb Se Se Rb Rb Se Se Tb Tb Se Se Rb Rb Se Se Tb Tb Se Se Rb Rb Se Se Tb Tb Se Se Rb Rb Se Se Tb Tb Se Se Rb Rb Se Se Tb Tb Se Se Rb Rb Se Se Tb Tb Se Se Rb Rb Se Se Tb Tb Se Se Rb", "substrate_atoms": 171, "positions_from_the_learned_potential_A": [[-9.6, 6.06, 8.2], [-11.52, 5.74, 9.49], [-11.52, 3.82, 10.85], [-9.6, 3.84, 12.21], [-9.6, 5.76, 13.56], [-11.52, 5.76, 14.92], [-11.52, 3.84, 16.28], [-9.6, 3.84, 17.63], [-9.6, 5.76, 18.99], [-11.52, 5.76, 20.35], [-11.52, 3.84, 21.71], [-9.6, 3.84, 23.06], [-9.6, 5.76, 24.42], [-11.53, 5.82, 25.82], [-11.52, 3.91, 27.18], [-9.62, 3.75, 28.58], [-8.91, 5.68, 29.78], [-9.61, 7.53, 7.98], [-9.6, 5.5, 6.83], [-9.6, 9.9, 8.2], [-11.52, 9.58, 9.49], [-11.52, 7.66, 10.85], [-9.6, 7.68, 12.21], [-9.6, 9.6, 13.56], [-11.52, 9.6, 14.92], [-11.52, 7.68, 16.28], [-9.6, 7.68, 17.63], [-9.6, 9.6, 18.99], [-11.52, 9.6, 20.35], [-11.52, 7.68, 21.71], [-9.6, 7.68, 23.06], [-9.6, 9.6, 24.42], [-11.52, 9.6, 25.83], [-11.55, 7.72, 27.27], [-9.47, 7.57, 28.42], [-8.85, 9.46, 29.63], [-13.45, 3.69, 7.98], [-9.6, 9.34, 6.83], [-5.76, 6.06, 8.2], [-7.68, 5.74, 9.49], [-7.68, 3.82, 10.85], [-5.76, 3.84, 12.21], [-5.76, 5.76, 13.56], [-7.68, 5.76, 14.92], [-7.68, 3.84, 16.28], [-5.76, 3.84, 17.63], [-5.76, 5.76, 18.99], [-7.68, 5.76, 20.35], [-7.68, 3.84, 21.71], [-5.76, 3.84, 23.06], [-5.76, 5.76, 24.42], [-7.67, 5.67, 25.76], [-7.73, 3.69, 27.13], [-5.73, 3.73, 28.41], [-6.77, 5.74, 28.87], [-5.77, 7.53, 7.98], [-5.76, 5.5, 6.83], [-5.76, 9.9, 8.2], [-7.68, 9.58, 9.49], [-7.68, 7.66, 10.85], [-5.76, 7.68, 12.21], [-5.76, 9.6, 13.56], [-7.68, 9.6, 14.92], [-7.68, 7.68, 16.28], [-5.76, 7.68, 17.63], [-5.76, 9.6, 18.99], [-7.68, 9.6, 20.35], [-7.68, 7.68, 21.71], [-5.76, 7.68, 23.06], [-5.76, 9.6, 24.42], [-7.68, 9.68, 25.75], [-7.67, 7.67, 26.95], [-5.84, 7.8, 28.46], [-6.41, 9.55, 29.95], [-9.61, 3.69, 7.98], [-5.76, 9.34, 6.83], [-1.92, 6.06, 8.2], [-3.84, 5.74, 9.49], [-3.84, 3.82, 10.85], [-1.92, 3.84, 12.21], [-1.92, 5.76, 13.56], [-3.84, 5.76, 14.92], [-3.84, 3.84, 16.28], [-1.92, 3.84, 17.63], [-1.92, 5.76, 18.99], [-3.84, 5.76, 20.35], [-3.84, 3.84, 21.71], [-1.92, 3.84, 23.06], [-1.92, 5.76, 24.42], [-3.84, 5.82, 25.78], [-3.82, 3.9, 27.07], [-1.93, 3.78, 28.47], [-1.27, 5.77, 29.55], [-1.93, 7.53, 7.98], [-1.92, 5.5, 6.83], [-5.76, 2.22, 8.2], [-3.84, 9.58, 9.49], [-3.84, 7.66, 10.85], [-1.92, 7.68, 12.21], [-5.76, 1.92, 13.56], [-7.68, 1.92, 14.92], [-3.84, 7.68, 16.28], [-1.92, 7.68, 17.63], [-5.76, 1.92, 18.99], [-3.84, 9.6, 20.35], [-3.84, 7.68, 21.71], [-1.92, 7.68, 23.06], [-5.76, 1.92, 24.42], [-3.84, 9.53, 25.74], [-3.83, 7.7, 27.22], [-1.81, 7.75, 28.45], [-4.89, 1.92, 29.74], [-5.77, 3.69, 7.98], [-5.76, 1.66, 6.83], [-13.44, 6.06, 8.2], [-0.0, 1.9, 9.49], [-11.52, 11.5, 10.85], [-13.44, 3.84, 12.21], [-13.44, 5.76, 13.56], [0.0, 1.92, 14.92], [0.0, 0.0, 16.28], [-13.44, 3.84, 17.63], [-13.44, 5.76, 18.99], [0.0, 1.92, 20.35], [-15.36, 3.84, 21.71], [-13.44, 3.84, 23.06], [-13.44, 5.76, 24.42], [0.01, 1.86, 25.81], [3.81, 7.65, 27.26], [-13.41, 3.9, 28.61], [-13.72, 5.78, 30.14], [-13.45, 7.53, 7.98], [-13.44, 5.5, 6.83], [1.92, 6.06, 8.2], [-0.0, 5.74, 9.49], [0.0, 3.82, 10.85], [1.92, 3.84, 12.21], [1.92, 5.76, 13.56], [0.0, 5.76, 14.92], [0.0, 3.84, 16.28], [1.92, 3.84, 17.63], [1.92, 5.76, 18.99], [0.0, 5.76, 20.35], [0.0, 3.84, 21.71], [-13.44, 7.68, 23.06], [1.92, 5.76, 24.42], [0.01, 5.7, 25.78], [0.06, 3.76, 27.2], [1.91, 3.88, 28.75], [1.1, 5.89, 29.91], [1.91, 7.53, 7.98], [1.92, 5.5, 6.83], [-1.92, 2.22, 8.2], [-3.84, 1.9, 9.49], [0.0, 7.66, 10.85], [1.92, 7.68, 12.21], [-1.92, 1.92, 13.56], [-3.84, 1.92, 14.92], [0.0, 7.68, 16.28], [1.92, 7.68, 17.63], [-1.92, 1.92, 18.99], [-3.84, 1.92, 20.35], [0.0, 7.68, 21.71], [1.92, 7.68, 23.06], [-1.92, 1.92, 24.42], [-3.84, 1.97, 25.72], [-0.01, 7.71, 26.98], [1.75, 7.74, 28.49], [-2.48, 1.97, 29.91], [-1.93, 3.69, 7.98], [-1.92, 1.66, 6.83], [-4.03, 3.13, 49.17], [-7.06, 2.28, 48.17], [-5.21, 6.08, 48.18], [0.39, 2.86, 47.0], [2.23, 6.7, 46.96], [-2.25, 1.83, 46.24], [-0.31, 5.6, 46.19], [-1.49, 8.74, 45.5], [-3.4, 5.0, 45.47], [-14.17, 6.21, 44.41], [-12.24, 10.07, 44.4], [-1.34, 1.27, 43.53], [0.6, 5.1, 43.52], [0.09, 7.78, 42.56], [-1.83, 3.94, 42.56], [-3.0, 7.11, 41.72], [-4.92, 3.27, 41.72], [-0.32, 0.68, 40.88], [1.61, 4.52, 40.88], [1.09, 7.24, 39.9], [-0.83, 3.4, 39.9], [-1.34, 6.13, 38.93], [-3.26, 2.29, 38.93], [-4.42, 5.46, 38.09], [-6.34, 1.62, 38.09], [2.1, 6.71, 37.25], [0.18, 2.87, 37.25], [-0.36, 5.5, 36.26], [-2.3, 1.68, 36.3], [-2.73, 4.29, 35.07], [-0.88, 8.12, 35.28], [-5.87, 3.65, 34.7], [-3.89, 7.89, 33.99], [0.73, 4.81, 33.68], [-1.37, 0.89, 33.75], [-1.42, 3.41, 32.6], [0.11, 7.38, 32.58], [-5.49, 1.87, 31.95], [-2.28, 5.91, 31.66], [-5.4, 5.16, 31.62], [-9.79, 8.89, 49.17], [-12.83, 8.04, 48.17], [-14.81, 4.16, 48.18], [-5.38, 8.62, 47.0], [-7.37, 4.78, 46.96], [-8.01, 7.6, 46.24], [-9.91, 3.68, 46.19], [-11.09, 6.82, 45.5], [-9.16, 10.76, 45.47], [-4.57, 8.13, 44.41], [-6.48, 4.31, 44.4], [-7.1, 7.04, 43.53], [-9.0, 3.18, 43.52], [-9.51, 5.86, 42.56], [-7.59, 9.7, 42.56], [-12.6, 5.19, 41.72], [-10.68, 9.03, 41.72], [-6.08, 6.44, 40.88], [-8.0, 2.6, 40.88], [-8.51, 5.32, 39.9], [-6.59, 9.16, 39.9], [-10.94, 4.21, 38.93], [-9.02, 8.05, 38.93], [-14.02, 3.54, 38.09], [-12.1, 7.38, 38.09], [-7.5, 4.79, 37.25], [-5.58, 8.63, 37.25], [-9.95, 3.69, 36.29], [-8.01, 7.53, 36.3], [-8.53, 10.25, 35.34], [-10.48, 6.42, 35.36], [-11.6, 9.43, 34.53], [-13.55, 5.6, 34.44], [-8.92, 3.39, 33.61], [-7.02, 7.1, 33.66], [-7.43, 9.88, 32.69], [-9.49, 6.01, 32.7], [-9.8, 8.77, 31.72], [-11.9, 4.97, 31.62], [-11.68, 11.11, 31.13]], "relaxed_positions_A": [[-9.6, 6.06, 8.2], [-11.52, 5.74, 9.49], [-11.52, 3.82, 10.85], [-9.6, 3.84, 12.21], [-9.6, 5.76, 13.56], [-11.52, 5.76, 14.92], [-11.52, 3.84, 16.28], [-9.6, 3.84, 17.63], [-9.6, 5.76, 18.99], [-11.52, 5.76, 20.35], [-11.52, 3.84, 21.71], [-9.6, 3.84, 23.06], [-9.6, 5.76, 24.42], [-11.54, 5.82, 25.82], [-11.53, 3.91, 27.18], [-9.64, 3.77, 28.57], [-8.94, 5.7, 29.76], [-9.61, 7.53, 7.98], [-9.6, 5.5, 6.83], [-9.6, 9.9, 8.2], [-11.52, 9.58, 9.49], [-11.52, 7.66, 10.85], [-9.6, 7.68, 12.21], [-9.6, 9.6, 13.56], [-11.52, 9.6, 14.92], [-11.52, 7.68, 16.28], [-9.6, 7.68, 17.63], [-9.6, 9.6, 18.99], [-11.52, 9.6, 20.35], [-11.52, 7.68, 21.71], [-9.6, 7.68, 23.06], [-9.6, 9.6, 24.42], [-11.52, 9.61, 25.84], [-11.56, 7.73, 27.27], [-9.49, 7.59, 28.42], [-8.86, 9.5, 29.63], [-13.45, 3.69, 7.98], [-9.6, 9.34, 6.83], [-5.76, 6.06, 8.2], [-7.68, 5.74, 9.49], [-7.68, 3.82, 10.85], [-5.76, 3.84, 12.21], [-5.76, 5.76, 13.56], [-7.68, 5.76, 14.92], [-7.68, 3.84, 16.28], [-5.76, 3.84, 17.63], [-5.76, 5.76, 18.99], [-7.68, 5.76, 20.35], [-7.68, 3.84, 21.71], [-5.76, 3.84, 23.06], [-5.76, 5.76, 24.42], [-7.68, 5.67, 25.77], [-7.75, 3.67, 27.14], [-5.73, 3.74, 28.4], [-6.79, 5.77, 28.87], [-5.77, 7.53, 7.98], [-5.76, 5.5, 6.83], [-5.76, 9.9, 8.2], [-7.68, 9.58, 9.49], [-7.68, 7.66, 10.85], [-5.76, 7.68, 12.21], [-5.76, 9.6, 13.56], [-7.68, 9.6, 14.92], [-7.68, 7.68, 16.28], [-5.76, 7.68, 17.63], [-5.76, 9.6, 18.99], [-7.68, 9.6, 20.35], [-7.68, 7.68, 21.71], [-5.76, 7.68, 23.06], [-5.76, 9.6, 24.42], [-7.68, 9.68, 25.76], [-7.68, 7.68, 26.96], [-5.84, 7.83, 28.49], [-6.42, 9.59, 29.95], [-9.61, 3.69, 7.98], [-5.76, 9.34, 6.83], [-1.92, 6.06, 8.2], [-3.84, 5.74, 9.49], [-3.84, 3.82, 10.85], [-1.92, 3.84, 12.21], [-1.92, 5.76, 13.56], [-3.84, 5.76, 14.92], [-3.84, 3.84, 16.28], [-1.92, 3.84, 17.63], [-1.92, 5.76, 18.99], [-3.84, 5.76, 20.35], [-3.84, 3.84, 21.71], [-1.92, 3.84, 23.06], [-1.92, 5.76, 24.42], [-3.84, 5.83, 25.78], [-3.81, 3.91, 27.08], [-1.92, 3.79, 28.47], [-1.26, 5.78, 29.55], [-1.93, 7.53, 7.98], [-1.92, 5.5, 6.83], [-5.76, 2.22, 8.2], [-3.84, 9.58, 9.49], [-3.84, 7.66, 10.85], [-1.92, 7.68, 12.21], [-5.76, 1.92, 13.56], [-7.68, 1.92, 14.92], [-3.84, 7.68, 16.28], [-1.92, 7.68, 17.63], [-5.76, 1.92, 18.99], [-3.84, 9.6, 20.35], [-3.84, 7.68, 21.71], [-1.92, 7.68, 23.06], [-5.76, 1.92, 24.42], [-3.84, 9.52, 25.74], [-3.84, 7.71, 27.22], [-1.82, 7.76, 28.45], [-4.9, 1.93, 29.74], [-5.77, 3.69, 7.98], [-5.76, 1.66, 6.83], [-13.44, 6.06, 8.2], [-0.0, 1.9, 9.49], [-11.52, 11.5, 10.85], [-13.44, 3.84, 12.21], [-13.44, 5.76, 13.56], [0.0, 1.92, 14.92], [0.0, 0.0, 16.28], [-13.44, 3.84, 17.63], [-13.44, 5.76, 18.99], [0.0, 1.92, 20.35], [-15.36, 3.84, 21.71], [-13.44, 3.84, 23.06], [-13.44, 5.76, 24.42], [0.01, 1.86, 25.81], [3.81, 7.65, 27.26], [-13.42, 3.92, 28.62], [-13.69, 5.79, 30.13], [-13.45, 7.53, 7.98], [-13.44, 5.5, 6.83], [1.92, 6.06, 8.2], [-0.0, 5.74, 9.49], [0.0, 3.82, 10.85], [1.92, 3.84, 12.21], [1.92, 5.76, 13.56], [0.0, 5.76, 14.92], [0.0, 3.84, 16.28], [1.92, 3.84, 17.63], [1.92, 5.76, 18.99], [0.0, 5.76, 20.35], [0.0, 3.84, 21.71], [-13.44, 7.68, 23.06], [1.92, 5.76, 24.42], [0.01, 5.69, 25.79], [0.07, 3.75, 27.2], [1.9, 3.89, 28.74], [1.11, 5.88, 29.91], [1.91, 7.53, 7.98], [1.92, 5.5, 6.83], [-1.92, 2.22, 8.2], [-3.84, 1.9, 9.49], [0.0, 7.66, 10.85], [1.92, 7.68, 12.21], [-1.92, 1.92, 13.56], [-3.84, 1.92, 14.92], [0.0, 7.68, 16.28], [1.92, 7.68, 17.63], [-1.92, 1.92, 18.99], [-3.84, 1.92, 20.35], [0.0, 7.68, 21.71], [1.92, 7.68, 23.06], [-1.92, 1.92, 24.42], [-3.84, 1.98, 25.73], [-0.0, 7.71, 26.99], [1.74, 7.73, 28.51], [-2.48, 1.98, 29.9], [-1.93, 3.69, 7.98], [-1.92, 1.66, 6.83], [-4.01, 3.14, 49.19], [-7.05, 2.29, 48.18], [-5.2, 6.09, 48.2], [0.4, 2.86, 47.01], [2.24, 6.71, 46.98], [-2.23, 1.84, 46.26], [-0.29, 5.61, 46.2], [-1.47, 8.75, 45.52], [-3.39, 5.01, 45.49], [-14.15, 6.22, 44.42], [-12.23, 10.08, 44.42], [-1.32, 1.28, 43.55], [0.62, 5.11, 43.54], [0.1, 7.79, 42.58], [-1.82, 3.95, 42.58], [-2.98, 7.12, 41.74], [-4.9, 3.28, 41.74], [-0.3, 0.69, 40.89], [1.62, 4.53, 40.89], [1.11, 7.25, 39.92], [-0.81, 3.41, 39.92], [-1.33, 6.14, 38.94], [-3.25, 2.3, 38.94], [-4.41, 5.47, 38.1], [-6.33, 1.63, 38.1], [2.11, 6.72, 37.26], [0.19, 2.87, 37.26], [-0.35, 5.52, 36.27], [-2.29, 1.68, 36.31], [-2.73, 4.3, 35.09], [-0.88, 8.14, 35.29], [-5.87, 3.66, 34.7], [-3.87, 7.87, 34.02], [0.73, 4.81, 33.69], [-1.35, 0.89, 33.76], [-1.44, 3.44, 32.63], [0.12, 7.38, 32.59], [-5.48, 1.87, 31.96], [-2.3, 5.93, 31.66], [-5.41, 5.15, 31.59], [-9.77, 8.9, 49.19], [-12.81, 8.05, 48.18], [-14.8, 4.17, 48.2], [-5.36, 8.63, 47.01], [-7.36, 4.79, 46.98], [-8.0, 7.6, 46.26], [-9.89, 3.69, 46.2], [-11.07, 6.83, 45.52], [-9.15, 10.77, 45.49], [-4.55, 8.14, 44.42], [-6.47, 4.32, 44.42], [-7.08, 7.04, 43.55], [-8.98, 3.19, 43.54], [-9.5, 5.87, 42.58], [-7.58, 9.71, 42.58], [-12.58, 5.2, 41.74], [-10.66, 9.04, 41.74], [-6.06, 6.45, 40.89], [-7.98, 2.61, 40.89], [-8.49, 5.33, 39.92], [-6.57, 9.17, 39.92], [-10.93, 4.22, 38.94], [-9.01, 8.06, 38.94], [-14.01, 3.55, 38.1], [-12.09, 7.39, 38.1], [-7.49, 4.79, 37.26], [-5.57, 8.64, 37.26], [-9.94, 3.69, 36.3], [-7.99, 7.53, 36.31], [-8.53, 10.24, 35.35], [-10.48, 6.42, 35.37], [-11.6, 9.43, 34.53], [-13.55, 5.6, 34.42], [-8.91, 3.38, 33.63], [-7.01, 7.11, 33.65], [-7.44, 9.86, 32.71], [-9.48, 6.0, 32.74], [-9.82, 8.74, 31.72], [-11.88, 4.95, 31.6], [-11.67, 11.12, 31.13]], "largest_force_eV_per_A": 0.033}, "notes_on_the_results": {"known_limit": "The crystals have begun to react or mix, which the values include, where atoms have lost at least half of their shortest bonds to their own crystal and are bonded to the other: 1 Se of RbTbSe₂ (from Tb to Si). Where our DFT code holds a lanthanide's 4f shell in the core, it uses pslibrary's PAW files with an added f projector. That projector was set by agreement with VASP, so a repeat in VASP isn't wholly independent. Our DFT code often warns that a k-mesh, which is shifted off Γ, lacks the crystal's symmetry. For 107 bulk crystals with that warning, the HSE06 gaps were within 0.1 eV of VASP's. Its effect on the slabs is untested. A slab of diamond, Si, Ge or a Si–Ge alloy has its far face, away from the interface, capped with hydrogen, which the counts of atoms include.", "warnings": ["In the slab of RbTbSe₂, the elements' potentials have shifted from the bulk's by amounts that differ by 0.29 eV, and their mean places its edges.", "The interface has rearranged, moving an atom of Si in Si by 1.4 Å and an atom of Se in RbTbSe₂ by 1.6 Å. The work includes that, and another search could end elsewhere."]}, "run_times": ["structure search with the learned potential PET-MAD and D3 (251 atoms): 855 s on 16 vCPUs (AMD EPYC).", "r²SCAN+rVV10 potentials and edges of a bulk crystal in our DFT code, 2 runs (2 to 4 atoms): 5 to 6 s each on 16 vCPUs (AMD EPYC, Intel Xeon).", "HSE06 band edges of a bulk crystal in our DFT code (2 atoms): 6 s on 16 vCPUs (Intel Xeon).", "HSE06 band edges of a bulk crystal in our DFT code (4 atoms): 34 s on 16 vCPUs (AMD EPYC).", "r²SCAN+rVV10 relaxation of a slab in our DFT code, 3 runs (80 to 251 atoms): 95 to 449 s each on 16 vCPUs (AMD EPYC, Intel Xeon).", "r²SCAN+rVV10 single point of a slab in our DFT code, 3 runs (80 to 251 atoms): 98 to 376 s each on 16 vCPUs (AMD EPYC)."]}